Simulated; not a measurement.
{"material": "Pnma LaFeO₃(100) on Fd-3m MgAl₂O₄(110)", "family": "junctions of semiconductors and insulators", "design": {"substrate": "MgAl2O4", "film": "LaFeO3", "fit": 1}, "method": "One abrupt interface between two stoichiometric slabs in vacuum, at 0 K, with the film strained to the substrate. Indices are on the axes of each space group's standard setting. Each crystal was relaxed beforehand in r²SCAN+rVV10 in VASP. The learned potential PET-MAD ranked its faces and endings, and with D3 chose the arrangement, and but for magnetic metals and some other magnets set the film's thinning and inner displacements and each slab's far face, which DFT holds as they are. r²SCAN+rVV10 in our DFT code (PAW, 480 eV, dipole correction) relaxed up to 6 Å on each side of the interface, and the same atoms of each slab alone, for up to three pairs of endings. The values are those of the pair with the highest work of separation less the cost of its two cuts, which is the potential's less what the bare slabs gain in DFT. Band edges are those of the unstrained bulk crystals in HSE06, plus any spin–orbit shift from r²SCAN in VASP, lined up by the atoms' potentials in each slab's middle, and followed to the interface along any field there.", "check_against_measurements": {"summary": "The valence offsets were compared with published measurements on 103 pairs, whatever face was measured, and the conduction offsets on 40, many of them derived from measured gaps. They were 0.91 and 0.93 eV off (root mean square). Half of the valence offsets were within 0.38 eV, but 19 missed by over 1 eV, and the worst by 3.9 eV. Sorted afterwards, those with a face that is said to be made neutral by a partly filled plane, or with a warning of a field, did no better than predicting no change, and those with a gap of over 6 eV were about 1.2 eV off. The work and the dipole are unchecked. About a fifth of the library was added after this comparison: most of its magnets, ordered alloys and semimetals, every crystal of over 24 atoms, and those with Pr, Nd or a noble gas.", "properties": {"valence offset": {"bar": "missed, with a mean error in a change of 0.92 eV, against a bar of 0.35 and 1.76 for predicting no change", "least_change_taken_as_resolved": "0.95 eV"}, "conduction offset": {"bar": "missed, with a mean error in a change of 0.70 eV, against a bar of 0.35 and 1.42 for predicting no change", "least_change_taken_as_resolved": "0.95 eV"}}}, "known_limit": "Our DFT code often warns that a k-mesh, which is shifted off Γ, lacks the crystal's symmetry. For 107 bulk crystals with that warning, the HSE06 gaps were within 0.1 eV of VASP's. Its effect on the slabs is untested.", "warnings": ["HSE06 can miss a magnet's gap by over 1 eV. It makes those of iron(III)'s and chromium(III)'s oxides too wide, and those of manganese(II)'s compounds too narrow.", "Nothing tests how far the two crystals would react in time, or whether this interface could be grown. Other faces, endings or oxygen contents can give very different values."], "caution": "Some of these results are doubtful; see the notes after them.", "substrate": {"formula": "MgAl2O4", "space_group": "Fd-3m", "lattice_lengths_A": [8.062, 8.062, 8.062], "face": "(110)", "cells_in_the_ending": 1, "outer_planes_before_relaxing": "AlO, O at 0.3 Å, Mg₂Al₂O₄ at 1.6 Å, Al₂O₂ at 2.9 Å (the cut goes through a plane of Al₂O₂, and leaves it partly filled, with AlO)", "on_the_relaxed_bare_face": "each element's outermost atom lies at a depth of 0.0 Å for O, 0.3 Å for Al and 1.2 Å for Mg", "hse06_gap_eV": 7.27, "r2scan_rvv10_gap_without_spin_orbit_coupling_eV": 6.22, "spin_orbit_coupling_included": false, "bare_ionisation_energy_eV": 8.0, "bare_electron_affinity_eV": 0.73}, "film": {"formula": "LaFeO3", "space_group": "Pnma", "lattice_lengths_A": [5.544, 7.82, 5.533], "face": "(100)", "cells_in_the_ending": 1, "outer_planes_before_relaxing": "O, O at 0.4 Å, LaFe₂O₂ at 1.5 Å, La at 1.7 Å (the cut goes through a plane of O₂, and leaves it partly filled, with O)", "on_the_relaxed_bare_face": "each element's outermost atom lies at a depth of 0.0 Å for O, 1.0 Å for Fe and 1.0 Å for La", "space_group_note": "The group is that without the spins. The cell was relaxed in a magnetic order of lower symmetry.", "note": "The lattice lengths are the unstrained crystal's, and the bare levels the strained film's.", "hse06_gap_eV": 3.66, "r2scan_rvv10_gap_without_spin_orbit_coupling_eV": 1.7, "spin_orbit_coupling_included": false, "bare_ionisation_energy_eV": 6.49, "bare_electron_affinity_eV": 2.83}, "fit": "1 cell of LaFeO₃(100) on 1 of MgAl₂O₄(110), with [001] along [1-10], in 46.0 Å² and 168 atoms; the film is strained by +3.1% and +3.0% in the plane and −2.4% along its normal", "values": {"valence_offset_eV": 0.99, "conduction_offset_eV": -2.63, "work_of_separation_J_per_m2": 2.96, "shortest_distance_across_A": 1.81, "interface_dipole_eV": -0.52, "alignment": "straddling (type I), with the lower conduction edge in LaFeO₃ and the higher valence edge in LaFeO₃"}, "standard_errors": {"work_of_separation_J_per_m2": 0.05, "valence_offset_eV": 0.01, "conduction_offset_eV": 0.01, "interface_dipole_eV": 0.01}, "definitions": {"valence_offset_eV": "The film's valence edge less the substrate's.", "conduction_offset_eV": "The film's conduction edge less the substrate's.", "work_of_separation_J_per_m2": "The energy to part the interface into two relaxed slabs, with the film still strained.", "shortest_distance_across_A": "The shortest distance between an atom of the substrate and one of the film.", "interface_dipole_eV": "How far joining raises the film's levels against the substrate's, from where a common vacuum level puts them.", "standard_errors": "Rough allowances for tied endings, a field in a slab, charge in r²SCAN's bands or a semimetal's gap on the k-mesh. They aren't statistical, and leave out the method's own error."}, "search": ["the learned potential PET-MAD, with D3's dispersion, relaxed 30 placings of 2 pairs of endings, and has a work of separation of 3.15 J/m² for this one", "MgAl₂O₄ ends, before relaxing and in one cell of its face, in AlO, O at 0.3 Å, Mg₂Al₂O₄ at 1.6 Å, Al₂O₂ at 2.9 Å (the cut goes through a plane of Al₂O₂, and leaves it partly filled, with AlO)", "LaFeO₃ ends, before relaxing and in one cell of its face, in O, O at 0.4 Å, LaFe₂O₂ at 1.5 Å, La at 1.7 Å (the cut goes through a plane of O₂, and leaves it partly filled, with O)", "the potential has no spin, and was given Ga in place of Fe"], "other_endings": ["in the same DFT with LaFeO₃ ending in O₂, LaFe₂O₂ at 1.2 Å, La at 1.4 Å, O₂ at 2.4 Å, which ranks 0.04 J/m² behind: valence offset +1.01 eV, conduction offset −2.60 eV, dipole −0.54 eV and work of separation 2.85 J/m², with a bare ionisation energy of 6.45 eV for LaFeO₃ and O–Al nearest across (its joined cell's furthest atom, of O, moved 0.87 Å; less sure, for the start of a reaction or of mixing)", "another pair of endings ties with the first, in this ranking or in the potential's alone, so its values could have come first"], "bonding": "shortest distance across 1.81 Å (O–Al, the film's atom first); contacts within 1.17 times their covalent radii and 0.7 Å of both atoms' shortest: O–Al 8.7 per nm² at 1.81–1.97 Å, Fe–O 4.4 per nm² at 1.91–2.17 Å, O–Mg 2.2 per nm² at 1.94 Å, La–O 8.7 per nm² at 2.36–2.76 Å", "magnetism": ["bulk LaFeO₃ is antiferromagnetic, with 4.0 µB on Fe, which came lowest from 4 collinear starts in VASP's r²SCAN before it was relaxed, by 93 meV for each magnetic atom; longer and non-collinear orders weren't tried, and the real crystal's may differ", "in our DFT code's spheres, which differ from VASP's, its magnetic atoms nearest the interface have 3.6 to 3.7 µB on Fe, against 3.6 µB on Fe at the bare face; inside the slab they have 3.7 to 3.8 µB on Fe", "LaFeO₃'s cells are counted as magnetic ones, and its slab's moments needn't cancel", "LaFeO₃'s edges leave out spin–orbit coupling", "with spins started as in the bulk, the joined cell has 0.0 µB, and its parts 0.0"], "moments_of_the_structures_atoms_bohr_magnetons": [-0.0, -0.0, -0.0, 0.0, -0.0, -0.0, 0.0, -0.0, -0.0, -0.0, 0.0, -0.0, 0.0, 0.0, 0.0, 0.0, 0.0, 0.0, 0.0, 0.0, -0.0, -0.0, 0.0, 0.0, -0.0, -0.0, -0.0, -0.0, -0.0, 0.0, 0.0, 0.0, 0.0, -0.0, 0.0, -0.0, -0.0, -0.0, -0.0, -0.0, -0.0, 0.0, -0.0, 0.0, 0.0, 0.0, -0.0, 0.0, -0.0, 0.0, 0.0, 0.0, 0.0, -0.0, -0.0, 0.0, 0.0, 0.0, 0.0, -0.0, -0.0, 0.0, 0.0, -0.0, 0.0, 0.0, 0.0, 0.0, 0.0, -0.0, 0.0, -0.0, -0.0, -0.0, 0.0, -0.0, 0.0, 0.0, 0.0, 0.0, 0.0, -0.0, -0.0, -0.0, 0.0, -0.0, 0.01, -0.0, -0.0, 0.0, 0.0, 0.0, 0.0, -0.0, -0.0, 0.11, 0.0, -0.08, -0.2, 0.2, -0.01, 0.04, 3.5, -3.51, -0.15, 0.0, -0.06, 0.11, 0.15, 0.06, -0.0, -0.04, -3.68, 3.67, -0.02, -0.0, -0.04, -0.02, 0.0, -0.07, -0.0, 0.01, 3.79, -3.74, 0.0, -0.0, 0.01, -0.0, 0.0, 0.01, -0.0, -0.0, -3.79, 3.79, -0.0, -0.0, -0.01, 0.01, 0.0, -0.0, -0.0, 0.0, 3.79, -3.79, 0.0, -0.0, -0.03, 0.0, -0.01, -0.01, 0.0, -0.01, -3.79, 3.77, -0.01, 0.0, -0.0, 0.03, -0.0, 0.11, -0.0, -0.0, 3.63, -3.73, 0.02, 0.0, 0.01, -0.13], "structure": {"cell_A": [[5.7, 0.0, 0.0], [0.0, 8.062, 0.0], [0.0, 0.0, 51.84]], "symbols": "O Al O Mg Mg Al Al O O O O O O Al Al O O Mg Mg Al Al O O O O O O Al Al O O Mg Mg Al Al O O O O O O Al Al O O Mg Mg Al Al O O O O O O Al Al O O Mg Mg Al Al O O O O O O Al Al O O Mg Mg Al Al O O O O O O Al Al O O Mg Mg Al Al O O O O O Al O O O La O Fe Fe O La O O O O La O Fe Fe O La O O O O La O Fe Fe O La O O O O La O Fe Fe O La O O O O La O Fe Fe O La O O O O La O Fe Fe O La O O O O La O Fe Fe O La O O", "substrate_atoms": 98, "positions_from_the_learned_potential_A": [[3.7, 4.55, 6.62], [3.01, 3.0, 6.95], [2.93, 1.2, 6.83], [2.95, 5.98, 7.82], [5.48, 4.13, 7.87], [1.57, 0.89, 8.1], [4.17, 0.88, 8.24], [4.21, 2.74, 8.28], [4.38, 7.2, 8.14], [1.48, 2.97, 7.88], [1.4, 7.17, 8.03], [2.78, 1.15, 9.44], [0.07, 0.91, 9.16], [0.06, 6.99, 9.31], [2.87, 3.04, 9.59], [2.86, 4.9, 9.57], [0.0, 5.12, 9.54], [0.01, 1.99, 10.82], [2.85, 7.97, 10.93], [4.29, 5.06, 10.86], [1.42, 5.05, 10.85], [1.26, 6.92, 10.85], [1.56, 3.14, 10.88], [4.46, 6.94, 10.87], [4.14, 3.13, 10.93], [5.7, 5.15, 12.14], [2.85, 4.93, 12.14], [2.85, 3.02, 12.29], [5.7, 7.05, 12.29], [0.0, 0.9, 12.44], [2.85, 1.12, 12.44], [2.85, 6.05, 13.71], [5.7, 4.03, 13.71], [1.43, 1.01, 13.71], [4.28, 1.01, 13.71], [4.12, 2.91, 13.71], [4.43, 7.16, 13.71], [1.58, 2.91, 13.71], [1.27, 7.16, 13.71], [2.85, 1.12, 14.99], [5.7, 0.9, 14.99], [0.0, 7.05, 15.14], [2.85, 3.02, 15.14], [2.85, 4.93, 15.29], [5.7, 5.15, 15.29], [5.7, 2.02, 16.56], [2.85, 0.0, 16.56], [4.28, 5.04, 16.56], [1.43, 5.04, 16.56], [1.27, 6.95, 16.56], [1.58, 3.13, 16.56], [4.43, 6.95, 16.56], [4.12, 3.13, 16.56], [0.0, 5.15, 17.84], [2.85, 4.93, 17.84], [2.85, 3.02, 17.99], [0.0, 7.05, 17.99], [5.7, 0.9, 18.14], [2.85, 1.12, 18.14], [2.85, 6.05, 19.41], [0.0, 4.03, 19.41], [1.43, 1.01, 19.41], [4.28, 1.01, 19.41], [4.12, 2.91, 19.41], [4.43, 7.16, 19.41], [1.58, 2.91, 19.41], [1.27, 7.16, 19.41], [2.85, 1.12, 20.69], [0.0, 0.9, 20.69], [0.0, 7.05, 20.84], [2.85, 3.02, 20.84], [2.85, 4.93, 20.99], [0.0, 5.15, 20.99], [5.7, 2.01, 22.27], [2.85, 8.06, 22.28], [4.28, 5.05, 22.26], [1.43, 5.05, 22.26], [1.27, 6.94, 22.27], [1.57, 3.13, 22.25], [4.43, 6.94, 22.26], [4.13, 3.13, 22.24], [0.01, 5.15, 23.55], [2.85, 4.91, 23.52], [2.85, 3.0, 23.61], [5.7, 7.05, 23.75], [5.69, 0.9, 23.85], [2.84, 1.13, 23.84], [2.88, 6.1, 25.05], [5.66, 4.1, 25.15], [1.38, 1.0, 25.11], [4.31, 0.96, 25.13], [4.11, 2.93, 25.04], [4.44, 7.18, 25.1], [1.51, 2.89, 25.09], [1.32, 7.21, 25.11], [2.86, 1.11, 26.35], [2.85, 3.14, 26.28], [5.12, 4.71, 26.96], [5.38, 5.0, 45.22], [1.52, 0.86, 45.14], [0.56, 3.05, 44.24], [3.5, 6.88, 44.16], [3.04, 0.7, 44.16], [3.73, 5.01, 44.33], [2.82, 3.42, 44.31], [0.4, 7.04, 44.08], [4.56, 4.71, 42.67], [4.66, 1.27, 43.46], [1.63, 5.39, 42.71], [1.99, 0.63, 42.53], [3.27, 2.95, 41.65], [5.56, 7.1, 41.5], [0.4, 0.92, 41.38], [0.3, 5.0, 41.44], [0.72, 2.9, 41.55], [3.15, 6.84, 41.41], [4.49, 4.63, 40.2], [4.45, 1.31, 40.35], [1.58, 5.22, 39.91], [1.58, 0.66, 39.91], [0.38, 2.94, 38.88], [3.64, 6.97, 38.84], [3.23, 0.93, 38.77], [3.23, 4.96, 38.77], [2.83, 2.94, 38.69], [0.38, 6.97, 38.65], [4.89, 4.69, 37.62], [4.89, 1.19, 37.63], [2.04, 5.22, 37.2], [2.04, 0.66, 37.2], [3.23, 2.94, 36.18], [5.68, 6.97, 36.13], [0.38, 0.93, 36.06], [0.38, 4.96, 36.06], [0.79, 2.94, 35.99], [3.23, 6.97, 35.94], [4.43, 4.69, 34.92], [4.43, 1.19, 34.92], [1.58, 5.22, 34.5], [1.58, 0.66, 34.5], [0.38, 2.94, 33.47], [3.64, 6.97, 33.43], [3.23, 0.93, 33.36], [3.23, 4.96, 33.36], [2.83, 2.94, 33.28], [0.38, 6.97, 33.24], [4.89, 4.69, 32.21], [4.89, 1.19, 32.22], [2.03, 5.22, 31.83], [2.05, 0.64, 31.79], [3.25, 2.97, 30.83], [0.0, 6.98, 30.83], [0.41, 0.86, 30.65], [0.42, 5.03, 30.64], [0.8, 2.92, 30.63], [3.25, 6.93, 30.64], [4.48, 4.67, 29.59], [4.51, 1.26, 29.47], [1.65, 5.31, 29.15], [1.54, 0.58, 29.05], [0.3, 2.91, 28.23], [3.72, 7.02, 28.16], [3.18, 0.83, 28.17], [3.35, 5.1, 28.1], [2.93, 2.93, 28.08], [0.36, 6.87, 27.35], [5.69, 1.13, 26.46], [2.4, 4.89, 26.5]], "relaxed_positions_A": [[3.7, 4.55, 6.62], [3.01, 3.0, 6.95], [2.93, 1.2, 6.83], [2.95, 5.98, 7.82], [5.48, 4.13, 7.87], [1.57, 0.89, 8.1], [4.17, 0.88, 8.24], [4.21, 2.74, 8.28], [4.38, 7.2, 8.14], [1.48, 2.97, 7.88], [1.4, 7.17, 8.03], [2.78, 1.15, 9.44], [0.07, 0.91, 9.16], [0.06, 6.99, 9.31], [2.87, 3.04, 9.59], [2.86, 4.9, 9.57], [0.0, 5.12, 9.54], [0.01, 1.99, 10.82], [2.85, 7.97, 10.93], [4.29, 5.06, 10.86], [1.42, 5.05, 10.85], [1.26, 6.92, 10.85], [1.56, 3.14, 10.88], [4.46, 6.94, 10.87], [4.14, 3.13, 10.93], [5.7, 5.15, 12.14], [2.85, 4.93, 12.14], [2.85, 3.02, 12.29], [5.7, 7.05, 12.29], [0.0, 0.9, 12.44], [2.85, 1.12, 12.44], [2.85, 6.05, 13.71], [5.7, 4.03, 13.71], [1.43, 1.01, 13.71], [4.28, 1.01, 13.71], [4.12, 2.91, 13.71], [4.43, 7.16, 13.71], [1.58, 2.91, 13.71], [1.27, 7.16, 13.71], [2.85, 1.12, 14.99], [5.7, 0.9, 14.99], [0.0, 7.05, 15.14], [2.85, 3.02, 15.14], [2.85, 4.93, 15.29], [5.7, 5.15, 15.29], [5.7, 2.02, 16.56], [2.85, 0.0, 16.56], [4.28, 5.04, 16.56], [1.43, 5.04, 16.56], [1.27, 6.95, 16.56], [1.58, 3.13, 16.56], [4.43, 6.95, 16.56], [4.12, 3.13, 16.56], [0.0, 5.15, 17.84], [2.85, 4.93, 17.84], [2.85, 3.02, 17.99], [0.0, 7.05, 17.99], [5.7, 0.9, 18.14], [2.85, 1.12, 18.14], [2.85, 6.05, 19.41], [0.0, 4.03, 19.41], [1.43, 1.01, 19.41], [4.28, 1.01, 19.41], [4.12, 2.91, 19.41], [4.43, 7.16, 19.41], [1.58, 2.91, 19.41], [1.27, 7.16, 19.41], [2.85, 1.12, 20.69], [0.0, 0.9, 20.69], [0.0, 7.05, 20.84], [2.85, 3.02, 20.84], [2.85, 4.93, 20.99], [0.0, 5.15, 20.99], [5.7, 2.01, 22.27], [2.85, 8.05, 22.27], [4.28, 5.05, 22.26], [1.42, 5.05, 22.26], [1.27, 6.94, 22.27], [1.57, 3.13, 22.24], [4.43, 6.94, 22.27], [4.13, 3.13, 22.24], [0.01, 5.15, 23.55], [2.85, 4.91, 23.52], [2.85, 3.0, 23.61], [5.7, 7.05, 23.75], [5.69, 0.9, 23.86], [2.84, 1.13, 23.83], [2.89, 6.09, 25.05], [5.67, 4.1, 25.16], [1.39, 1.0, 25.1], [4.3, 0.96, 25.13], [4.11, 2.94, 25.04], [4.44, 7.18, 25.12], [1.51, 2.89, 25.07], [1.33, 7.21, 25.11], [2.84, 1.12, 26.34], [2.84, 3.14, 26.28], [5.13, 4.7, 26.98], [5.39, 5.0, 45.29], [1.53, 0.85, 45.22], [0.57, 3.05, 44.32], [3.51, 6.88, 44.23], [3.05, 0.7, 44.23], [3.74, 5.01, 44.41], [2.83, 3.42, 44.38], [0.41, 7.04, 44.15], [4.57, 4.71, 42.75], [4.67, 1.26, 43.53], [1.63, 5.39, 42.79], [2.0, 0.63, 42.6], [3.27, 2.95, 41.73], [5.57, 7.1, 41.57], [0.41, 0.92, 41.46], [0.31, 5.0, 41.51], [0.73, 2.89, 41.62], [3.16, 6.83, 41.48], [4.5, 4.62, 40.27], [4.46, 1.3, 40.42], [1.59, 5.22, 39.98], [1.58, 0.66, 39.98], [0.39, 2.94, 38.96], [3.64, 6.97, 38.91], [3.24, 0.92, 38.84], [3.24, 4.95, 38.84], [2.83, 2.94, 38.77], [0.39, 6.97, 38.72], [4.89, 4.69, 37.7], [4.9, 1.19, 37.7], [2.04, 5.22, 37.28], [2.04, 0.66, 37.28], [3.24, 2.94, 36.25], [5.68, 6.97, 36.21], [0.39, 0.92, 36.14], [0.39, 4.95, 36.14], [0.79, 2.94, 36.06], [3.24, 6.97, 36.02], [4.44, 4.69, 34.99], [4.43, 1.19, 35.0], [1.59, 5.22, 34.57], [1.58, 0.66, 34.57], [0.39, 2.94, 33.55], [3.64, 6.97, 33.5], [3.24, 0.92, 33.43], [3.24, 4.95, 33.43], [2.83, 2.94, 33.36], [0.39, 6.97, 33.31], [4.89, 4.69, 32.29], [4.9, 1.19, 32.29], [2.04, 5.24, 31.87], [2.05, 0.62, 31.83], [3.26, 2.97, 30.88], [-0.02, 6.98, 30.89], [0.41, 0.86, 30.7], [0.43, 5.02, 30.68], [0.84, 2.93, 30.66], [3.25, 6.93, 30.67], [4.49, 4.63, 29.63], [4.51, 1.28, 29.53], [1.66, 5.34, 29.17], [1.55, 0.56, 29.08], [0.29, 2.91, 28.25], [3.74, 7.02, 28.19], [3.18, 0.83, 28.19], [3.34, 5.1, 28.12], [2.92, 2.94, 28.08], [0.37, 6.86, 27.32], [5.68, 1.13, 26.48], [2.36, 4.89, 26.48]], "largest_force_eV_per_A": 0.032}, "notes_on_the_results": {"warnings": ["MgAl₂O₄'s bare levels, and so the dipole, are those of its partly filled plane, and may be far from a real surface's. So may the line-up, where the crystals hardly bond.", "LaFeO₃'s bare levels, and so the dipole, are those of its partly filled plane, and may be far from a real surface's. So may the line-up, where the crystals hardly bond.", "The joined cell has rearranged, moving an atom of O in MgAl₂O₄ by 2.3 Å, and another search could end elsewhere.", "The crystals have begun to react or mix, and the values include that. These atoms have lost at least half of their shortest bonds to their own crystal, and are bonded to the other: 1 O of MgAl₂O₄ (from Al to Fe) and 1 O of LaFeO₃ (from Fe to Al)."]}, "run_times": ["structure search with the learned potential PET-MAD and D3 (168 atoms): 776 s on 16 vCPUs (AMD EPYC).", "r²SCAN+rVV10 potentials and edges of a bulk crystal in our DFT code, 2 runs (14 to 20 atoms): 4 to 11 s each on 16 vCPUs (AMD EPYC).", "HSE06 band edges of a bulk crystal in our DFT code, 2 runs (14 to 20 atoms): 11 to 29 s each on 16 vCPUs (AMD EPYC, Intel Xeon).", "r²SCAN+rVV10 relaxation of a slab in our DFT code, 5 runs (70 to 168 atoms): 136 to 868 s each on 16 vCPUs (AMD EPYC, Intel Xeon).", "r²SCAN+rVV10 single point of a slab in our DFT code, 5 runs (70 to 168 atoms): 44 to 969 s each on 16 vCPUs (AMD EPYC, Intel Xeon)."]}